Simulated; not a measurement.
{"formula": "FrLiSO3·2H2O", "space_group": "Cm", "property": "Bader charges", "method": {"name": "r²SCAN, with Bader's analysis of the density", "program": "our DFT code", "known_error": "In our tests on over 100 crystals, our DFT code's and VASP's mean charges of an element differed by 0.01 e in the median, and by about 0.3 e at most, in perchlorates, where our DFT code's match a calculation with all the electrons."}, "notes": ["Sites are numbered by element in the order of the structure's list, and are given only where an element's atoms differ by 0.05 e or more.", "A Bader charge is not an oxidation state: in a salt it's usually smaller, and in an alloy it also counts how the atoms share the space.", "Our own script averages the atoms' charges, and gives any maximum of the density on a bond between two like atoms of a non-metal or metalloid to those atoms.", "The values leave out spin–orbit coupling.", "The remaining notes are on the crystal's structure and ground state.", "Nearly all the compounds of Fr from which the hull is built are copies of like elements' compounds, so a missing competing phase is likelier than usual.", "The gap in r²SCAN is typically 20 to 30% too narrow, by our tests."], "structure": {"cell": {"a": 12.153, "b": 5.703, "c": 4.777, "beta": 109.08}, "sites": [["Fr", "2a", 0, 0, 0], ["Li", "2a", 0.3255, 0, 0.3859], ["H", "2a", 0.5433, 0, 0.4413], ["H", "2a", 0.5454, 0, 0.7757], ["H", "4b", 0.2442, 0.1338, 0.7965], ["S", "2a", 0.7409, 0, 0.2869], ["O", "2a", 0.2361, 0, 0.6623], ["O", "2a", 0.4939, 0, 0.5685], ["O", "2a", 0.6073, 0, 0.1631], ["O", "4b", 0.2785, 0.2856, 0.1468]], "relaxed_in": "r²SCAN", "starting_structure": "a guess, made by putting other elements into another crystal's structure, with its cell estimated from like compounds, by learned potentials and a fit to DFT's volumes"}, "values": {"mean_charges_e": {"Fr": 0.91, "Li": 0.9, "H": 0.63, "S": 2.59, "O": -1.38}, "charges_of_unlike_sites_e": {"O1": -1.3, "O2": -1.33, "O3": -1.41, "O4": -1.44}, "mean_basin_volumes_Å3": {"Fr": 41.2, "Li": 3.1, "H": 1.8, "S": 13.3, "O": 18.2}}, "ground_state": {"method": "r²SCAN", "program": "our DFT code", "energy_above_hull_meV_per_atom": 47, "magnetic_order": "none"}, "run_times": {"this_property": ["Our DFT code, r²SCAN single point with Bader charges (12 atoms, 240 k-points): 54 s on 4 vCPUs (Intel Xeon)."]}}